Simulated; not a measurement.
{"formula": "RaLa2Br8", "space_group": "C2/m", "property": "orbital make-up of the electronic states", "method": {"name": "r²SCAN+rVV10, with Löwdin's projections of the states", "program": "our DFT code", "known_error": "In our tests on 61 crystals, our DFT code and VASP agreed within 0.05 eV on a centre and 1 point on a share nine times in ten, but another choice of orbitals often changes a share by 10 to 60% of itself, and typically moves a centre by 0.1 eV, or by 0.3 for an early metal's d and 0.7 for a metal's p."}, "notes": ["Our DFT code projects the states on free atoms' orbitals, made orthogonal by Löwdin's method, and our own script averages over energy, so counts and shares are approximate.", "A shell's centre is the mean energy of the middle 80% of its filled states, over all its element's atoms, and its marks are the means around their 10% and 90% points. Its count includes its share of the bonds, so a formally empty shell has one too.", "Energies are from the valence-band top, and states are counted down to −12 eV, or −17 for La 5d and Br 4p. A shell may have gaps between its marks, so its centre is a mean and needn't be a level. Weight in a distant band can pull a mark far out, and the centre too.", "The shares of the highest filled and the lowest empty state are means over any states that are degenerate with them. Those within 0.3 eV can differ, since a flatter band nearby can outweigh that state.", "The rest of the states lies in shells that aren't named, such as most elements' outer s, or in no orbital, as between the atoms. Most metals' empty p shells aren't projected on, so their neighbours' counts and shares take in part of that weight.", "The empty d shell of Ra is projected on for the shares, and not for the counts.", "The d shells of Ra and La are wide enough to take in part of the neighbours' states, so their weight in the filled states can be too high.", "The f shell of La is empty in the free atom, so its count is mixed in from other states, and its weight in the filled states depends much on the projection.", "r²SCAN puts the empty f levels of La too low, so their share of the lowest empty states can be too high.", "These states are calculated without spin–orbit coupling, which would split Br 4p.", "The remaining notes are on the crystal's structure and ground state.", "Nearly all the compounds of Ra from which the hull is built are copies of like elements' compounds, so a missing competing phase is likelier than usual.", "The gap of a halide in r²SCAN+rVV10 is typically 25 to 35% too narrow, by our tests.", "With spin–orbit coupling a gap in r²SCAN+rVV10 is usually too narrow, so it needn't be nearer the real one than the gap without."], "values": {"filled_shells": {"La 5d": {"electrons_per_atom": 1.6, "centre_eV": null, "lower_mark_eV": null, "upper_mark_eV": -1.0}, "La 4f": {"electrons_per_atom": 0.2, "centre_eV": -1.27, "lower_mark_eV": -2.3, "upper_mark_eV": -0.3}, "Br 4p": {"electrons_per_atom": 5.5, "centre_eV": -1.61, "lower_mark_eV": -2.9, "upper_mark_eV": -0.4}}, "shares_within_0.3_eV_of_the_valence_band_top_percent": {"Br 4p": 96, "La 5d": 1, "La 4f": 1, "the rest": 1}, "shares_within_0.3_eV_of_the_conduction_band_bottom_percent": {"La 4f": 96, "La 5d": 2, "Br 4p": 1, "the rest": 1}, "shares_of_the_highest_filled_state_percent": {"Br 4p": 98, "La 5d": 1, "La 4f": 1, "the rest": 1}, "shares_of_the_lowest_empty_state_percent": {"La 4f": 92, "La 5d": 4, "Ra 6d": 1, "the rest": 2}}, "structure": {"cell": {"a": 9.213, "b": 13.526, "c": 5.785, "beta": 103.78}, "sites": [["Ra", "2a", 0, 0, 0], ["La", "4h", 0, 0.3195, 0.5], ["Br", "4g", 0, 0.2486, 0], ["Br", "4i", 0.3839, 0, 0.1938], ["Br", "8j", 0.192, 0.1304, 0.5809]], "relaxed_in": "r²SCAN+rVV10", "starting_structure": "a guess, made by putting other elements into a known structure and scaling its cell"}, "ground_state": {"method": "r²SCAN+rVV10", "program": "our DFT code", "energy_above_hull_meV_per_atom": 28, "magnetic_order": "none"}, "notes_on_the_results": {"notes": ["Part of La 5d lies far down, among the s bands, which pull its lower mark down to −13.6 eV, and can pull its centre too, which comes out at −3.35 eV, so neither is given as a value."]}, "run_times": {"this_property": ["Our DFT code, r²SCAN+rVV10 single point with density of states, 2 runs (11 atoms, 80 k-points, 640-point k-mesh for the density of states): 29 s to 1.7 min each on 16 vCPUs.", "Of these, the runs added for the analysis of the shells (methods run: r²SCAN+rVV10) used 27 vCPU-minutes.", "Of these, the runs added for the analysis of the band edges (methods run: r²SCAN+rVV10) used 7.7 vCPU-minutes.", "A calculation may also rest on runs that weren't added for it."]}}